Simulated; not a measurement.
{"property": "how strain changes a point defect's energies", "host": "orthorhombic Si2N2O", "formula": "Si2N2O", "defect": "P on a site of Si paired with P on a site of Si", "symbol": "P_Si–P_Si", "method": "Plane-wave PAW DFT, in a supercell of 160 sites with one k-point away from Γ, Gaussian smearing of 0.01 eV and no symmetry, at 0 K and without vibrations, dispersion or spin–orbit coupling. Each charge starts from its own lowest site, structure and spin, which a search of many sites, rebonded shapes and random moves had found in r²SCAN and HSE06, without strain and with an older build. HSE06 relaxed the atoms to 0.005 eV/Å without strain, and to 0.01 at each strain of the series. DD-r²SCAN and r²SCAN each moved the atoms again, without strain. Each method has its own lattice and elastic constants, and its cutoff's middle is 510 eV in HSE06, 570 eV in DD-r²SCAN and 570 eV in r²SCAN. DD-r²SCAN is a dielectric-dependent global hybrid on r²SCAN, whose 31.1% of exact exchange is the inverse of r²SCAN's optical permittivity. Each relaxed cell was searched for lower electronic states. A strained one starts from the unstrained structure and magnetic order, so another form may come lower under strain. Dipoles come from the stress less the perfect supercell's, averaged over the defect's own symmetry. Charged formation energies have Kumagai and Oba's correction, with r²SCAN's static permittivity and its slope in the strain. Their dipoles take the band edge's own slope, in place of the program's estimated offset.", "known_error": "Against measurements, and as a share of their mean size, HSE06 missed the volumes of 12 dopants in Si, Ge, GaAs and diamond by 20% on average, the pressure shifts of 16 levels in Si, Ge, GaAs and InP by 19%, and the traceless dipoles of 6 defects in Si and diamond by 26%, with every clear sign right. Most of those levels' shifts are largely the band's own. No other host was checked, and so no oxide or nitride.", "definitions": "Strain and stress are positive in tension. The conventional cell's a lies along x and its b in the plane of x and y, and tensors are listed as xx, yy, zz, yz, xz and xy. The elastic dipole is minus the formation energy's slope in the strain, with the atoms' chemical potentials fixed. The relaxation volume is that energy's slope in the pressure, where 1 Å³ is 6.24 meV/GPa. It's the crystal's change of volume at a fixed number of sites. An atom's listed neighbours are only its nearest, and may leave out bonds that are over about a tenth longer. A charged defect's values depend on where its electrons go, and have the Fermi level tied to the valence band's top unless they name the conduction band. Where a strain splits either edge, dipoles and slopes take its mean, while the series takes the highest valence state and the lowest conduction one. Under biaxial strain the crystal is a film on the named plane with a free face, and under uniaxial stress a bar along the named direction with free sides, both by linear elasticity. The values hold only for the printed form and its copies under the host's symmetry. Any form on an unlike site or along an unlike bond wasn't strained, though it can lie close in energy and have slopes of the other sign.", "notes": ["At the charge +2: In the search this pair lay above its separated parts at every Fermi level, so it isn't bound, and would last only while they can't move.", "By the search it can also take the charge -4, at which it wasn't strained."], "host_crystal": {"space_group": "Cmc2_1", "a_b_c_Å": {"HSE06": [8.887, 5.506, 4.857], "DD-r²SCAN": [8.832, 5.474, 4.829], "r²SCAN": [8.885, 5.501, 4.856]}, "volume_per_atom_Å3": {"HSE06": 11.88, "DD-r²SCAN": 11.67, "r²SCAN": 11.87}, "bulk_modulus_GPa": {"HSE06": 143, "DD-r²SCAN": 147, "r²SCAN": 134}, "elastic_constants_in_HSE06_GPa": {"C11": 337, "C12": 91, "C13": 59, "C22": 260, "C23": 39, "C33": 337, "C44": 143, "C55": 64, "C66": 80}, "band_gap_eV": {"HSE06": 6.59, "DD-r²SCAN": 8.2, "r²SCAN": 5.63}, "gap_under_pressure_meV_per_GPa": {"HSE06": 57.8, "DD-r²SCAN": 63.2, "r²SCAN": 66.4}, "dipole_to_add_per_unit_charge_for_the_conduction_band_in_HSE06_eV": [11.1, 5.8, 9.1, 0.0, 0.0, 0.0]}, "states": [{"charge": 2, "net_spin_μB": 0, "structure_in_HSE06": {"point_group_within_0.1_Å": "1", "in_words": "One P has 1 O at 1.54 Å and 3 N at 1.62 to 1.69 Å, and lies on a site of Si, which in the perfect crystal has 4 neighbours at a mean 1.70 Å. One P has 1 O at 1.54 Å and 3 N at 1.63 to 1.69 Å, and lies on a site of Si, which in the perfect crystal has 4 neighbours at a mean 1.70 Å.", "nearest_atoms_Å": ["P 0.62 -1.37 0.00", "P -0.62 1.37 0.00", "O -2.11 1.07 -0.23", "O 2.13 -1.59 -0.24", "N -0.23 2.77 -0.75", "N 0.27 -1.24 1.58", "N -0.24 1.50 1.58", "N -0.21 -2.57 -0.73", "N 0.24 0.11 -0.72"]}, "Bader_charges_and_volumes_in_HSE06": "P +3.70 e and 3.3 Å³; P +3.69 e and 3.3 Å³; the perfect host's N -2.39 e and 17.4 Å³; the perfect host's O -1.69 e and 17.7 Å³; the perfect host's Si +3.24 e and 3.0 Å³", "elastic_dipole_eV": {"HSE06": [-16.8, -11.1, -13.8, -1.2, -0.2, -0.1], "DD-r²SCAN": [-18.1, -11.8, -14.3, -1.2, -0.2, -0.1], "r²SCAN": [-16.6, -11.5, -13.9, -1.1, -0.2, -0.1]}, "relaxation_volume_Å3": {"HSE06": -15.0, "DD-r²SCAN": -15.5, "r²SCAN": -16.3}, "relaxation_volume_with_the_Fermi_level_at_the_conduction_band_Å3": {"HSE06": 3.5, "DD-r²SCAN": 4.7, "r²SCAN": 5.0}, "slopes_of_the_formation_energy": {"meV_per_%_of_biaxial_strain": {"(0 0 1)": {"HSE06": 238, "DD-r²SCAN": 261, "r²SCAN": 247}}, "meV_per_%_of_strain_under_uniaxial_stress": {"[1 0 0]": {"HSE06": 112, "DD-r²SCAN": 124, "r²SCAN": 114}}}}, {"charge": 0, "net_spin_μB": 0, "structure_in_HSE06": {"point_group_within_0.1_Å": "1", "in_words": "One P lies between the sites, with 1 O at 1.60 Å and 2 N at 1.75 to 1.77 Å. One P has 3 N at 1.53 to 1.68 Å and 1 O at 1.57 Å, and lies on a site of Si, which in the perfect crystal has 4 neighbours at a mean 1.70 Å. A site of Si, which in the perfect crystal has 4 neighbours at a mean 1.70 Å, is empty, with 1 O at 1.59 Å, 2 N at 1.67 to 1.68 Å and 1 N at 1.91 Å from its middle. The host's other largest moves are O by 0.37 Å.", "nearest_atoms_Å": ["P 0.81 1.58 0.30", "P -1.04 -2.18 -0.18", "N -0.27 -1.07 -0.90", "O -2.59 -1.95 -0.29", "O 1.78 0.57 -0.47", "N -0.68 -2.28 1.44", "N -0.51 1.93 -0.80", "N -0.02 0.62 1.53", "N -0.77 -3.69 -0.84"]}, "Bader_charges_and_volumes_in_HSE06": "P +2.18 e and 13.0 Å³; P +3.70 e and 3.3 Å³", "elastic_dipole_eV": {"HSE06": [-4.4, 4.9, -7.1, 7.0, -2.6, -0.5], "DD-r²SCAN": [-4.6, 5.3, -7.5, 7.4, -2.7, -0.7], "r²SCAN": [-3.6, 5.7, -6.6, 7.0, -2.6, -0.6]}, "relaxation_volume_Å3": {"HSE06": -1.6, "DD-r²SCAN": -1.5, "r²SCAN": -0.7}, "slopes_of_the_formation_energy": {"meV_per_%_of_biaxial_strain": {"(0 0 1)": {"HSE06": -26, "DD-r²SCAN": -27, "r²SCAN": -37}}, "meV_per_%_of_strain_under_uniaxial_stress": {"[1 0 0]": {"HSE06": 50, "DD-r²SCAN": 53, "r²SCAN": 45}}}}, {"charge": -2, "net_spin_μB": 0, "structure_in_HSE06": {"point_group_within_0.1_Å": "1", "in_words": "One P has 3 N at 1.52 to 1.70 Å and 1 O at 1.59 Å, and lies on a site of Si, which in the perfect crystal has 4 neighbours at a mean 1.70 Å. One P lies between the sites, with 1 O at 1.69 Å and 1 N at 1.82 Å. A site of Si, which in the perfect crystal has 4 neighbours at a mean 1.70 Å, is empty, with 1 O at 1.71 Å and 3 N at 1.76 to 1.92 Å from its middle. The host's other largest moves are O by 0.35 Å and O by 0.30 Å.", "nearest_atoms_Å": ["P 1.04 2.06 -0.45", "P -1.14 -2.40 0.20", "N -0.36 -1.33 -0.54", "O -2.71 -2.17 0.06", "N -0.80 -2.54 1.81", "O 1.73 0.52 -0.32", "N -0.90 -3.93 -0.48", "N -0.75 1.72 -0.53", "N -0.16 0.30 2.06", "O 1.71 4.14 -2.63"]}, "Bader_charges_and_volumes_in_HSE06": "P +3.69 e and 3.3 Å³; P +0.81 e and 20.1 Å³", "elastic_dipole_eV": {"HSE06": [8.3, 12.1, 8.5, 0.3, -3.3, 1.3], "DD-r²SCAN": [9.1, 14.3, 9.3, -0.1, -3.1, 0.6], "r²SCAN": [9.2, 13.9, 9.3, 0.4, -3.2, 1.0]}, "relaxation_volume_Å3": {"HSE06": 11.1, "DD-r²SCAN": 12.4, "r²SCAN": 13.4}, "relaxation_volume_with_the_Fermi_level_at_the_conduction_band_Å3": {"HSE06": -7.5, "DD-r²SCAN": -7.9, "r²SCAN": -7.9}, "slopes_of_the_formation_energy": {"meV_per_%_of_biaxial_strain": {"(0 0 1)": {"HSE06": -179, "DD-r²SCAN": -209, "r²SCAN": -208}}, "meV_per_%_of_strain_under_uniaxial_stress": {"[1 0 0]": {"HSE06": -31, "DD-r²SCAN": -33, "r²SCAN": -38}}}}], "levels": [{"transition": "(+2/0)", "above_the_valence_band_eV": {"HSE06": 3.29, "DD-r²SCAN": 4.27, "r²SCAN": 2.6}, "growth_of_its_distance_from_the_valence_band_meV_per_GPa": {"HSE06": 42, "DD-r²SCAN": 44, "r²SCAN": 49}, "growth_of_its_distance_from_the_conduction_band_meV_per_GPa": {"HSE06": 16, "DD-r²SCAN": 19, "r²SCAN": 18}}, {"transition": "(0/-2)", "above_the_valence_band_eV": {"HSE06": 5.46, "DD-r²SCAN": 6.47, "r²SCAN": 4.76}, "growth_of_its_distance_from_the_valence_band_meV_per_GPa": {"HSE06": 40, "DD-r²SCAN": 43, "r²SCAN": 44}, "growth_of_its_distance_from_the_conduction_band_meV_per_GPa": {"HSE06": 18, "DD-r²SCAN": 20, "r²SCAN": 22}}], "agreement_of_the_methods": "Each of the defect's volumes and slopes has 3 methods. Of the 15 that aren't close to zero, they agree on every sign, and their range is a median 15% of the largest size. They agree on the order of the charges' volumes.", "series_in_HSE06": {"hydrostatic_pressure": {"volume_change_%": [-1.5, 0.0, 1.5], "pressure_GPa": [2.08, 0.0, -2.21], "band_gap_eV": [6.716, 6.587, 6.467], "charge_+2": {"change_in_formation_energy_meV": [-204, 0, 191], "the_same_at_the_conduction_band_meV": [53, 0, -50], "mean_distance_from_P_to_its_1_nearest_O_Å": [1.54, 1.542, 1.545]}, "charge_0": {"change_in_formation_energy_meV": [-18, 0, 24], "mean_distance_from_P_to_its_1_nearest_O_Å": [1.601, 1.604, 1.607], "mean_distance_from_P_to_its_3_nearest_N_Å": [1.62, 1.624, 1.628]}, "charge_-2": {"change_in_formation_energy_meV": [136, 0, -136], "mean_distance_from_P_to_its_3_nearest_N_Å": [1.621, 1.624, 1.628], "mean_distance_from_P_to_its_1_nearest_O_Å": [1.688, 1.694, 1.7]}, "(+2/0)_above_the_valence_band_eV": [3.382, 3.289, 3.206], "(0/-2)_above_the_valence_band_eV": [5.538, 5.461, 5.381]}, "biaxial_strain_on_(0 0 1)": {"strain_%": [-2.0, -1.0, 0.0, 1.0, 2.0], "stress_GPa": [-6.86, -3.59, 0.0, 3.87, 7.85], "volume_change_per_unit_strain": 1.71, "band_gap_eV": [6.892, 6.735, 6.587, 6.447, 6.306], "rise_of_the_valence_top_beyond_its_mean_slope_meV": [-27, -7, 0, -6, -22], "charge_+2": {"change_in_formation_energy_meV": [-515, -247, 0, 220, 415], "the_same_at_the_conduction_band_meV": [94, 48, 0, -61, -148], "mean_distance_from_P_to_its_1_nearest_O_Å": [1.534, 1.538, 1.542, 1.547, 1.554]}, "charge_0": {"change_in_formation_energy_meV": [77, 31, 0, -26, -59], "mean_distance_from_P_to_its_1_nearest_O_Å": [1.591, 1.597, 1.604, 1.61, 1.617], "mean_distance_from_P_to_its_3_nearest_N_Å": [1.62, 1.621, 1.624, 1.627, 1.631]}, "charge_-2": {"change_in_formation_energy_meV": [380, 179, 0, -166, -338], "mean_distance_from_P_to_its_3_nearest_N_Å": [1.621, 1.622, 1.624, 1.627, 1.63], "mean_distance_from_P_to_its_1_nearest_O_Å": [1.672, 1.683, 1.694, 1.705, 1.715]}, "(+2/0)_above_the_valence_band_eV": [3.586, 3.428, 3.289, 3.166, 3.052], "(0/-2)_above_the_valence_band_eV": [5.613, 5.535, 5.461, 5.391, 5.322]}, "uniaxial_stress_along_[1 0 0]": {"strain_%": [-1.0, 0.0, 1.0], "stress_GPa": [-2.97, 0.0, 3.0], "volume_change_per_unit_strain": 0.53, "band_gap_eV": [6.659, 6.587, 6.501], "charge_+2": {"change_in_formation_energy_meV": [-110, 0, 112], "the_same_at_the_conduction_band_meV": [33, 0, -60], "mean_distance_from_P_to_its_1_nearest_O_Å": [1.538, 1.542, 1.546]}, "charge_0": {"change_in_formation_energy_meV": [-52, 0, 49], "mean_distance_from_P_to_its_1_nearest_O_Å": [1.599, 1.604, 1.608], "mean_distance_from_P_to_its_3_nearest_N_Å": [1.623, 1.624, 1.625]}, "charge_-2": {"change_in_formation_energy_meV": [26, 0, -45], "mean_distance_from_P_to_its_3_nearest_N_Å": [1.623, 1.624, 1.625], "mean_distance_from_P_to_its_1_nearest_O_Å": [1.689, 1.694, 1.699]}, "(+2/0)_above_the_valence_band_eV": [3.319, 3.289, 3.257], "(0/-2)_above_the_valence_band_eV": [5.5, 5.461, 5.414]}}, "run_times": ["HSE06 relaxation and search for lower states of the perfect supercell, in the DFT code (160 atoms): 24 s on one H200.", "HSE06 relaxation and search for lower states, in the DFT code, 3 runs (160 atoms): 25 to 30 s each on one H100.", "HSE06 relaxations and searches for lower states under strain of the perfect supercell, in the DFT code, 3 runs (160 atoms): 44 to 80 s each on one H200.", "HSE06 relaxations and searches for lower states under strain, in the DFT code, 3 runs (160 atoms): 145 to 179 s each on one H100.", "DD-r²SCAN relaxation and search for lower states of the perfect supercell, in the DFT code (160 atoms): 47 s on one H200.", "DD-r²SCAN relaxation and search for lower states, in the DFT code, 3 runs (160 atoms): 37 to 39 s each on one H100.", "r²SCAN relaxation and search for lower states of the perfect supercell, in the DFT code (160 atoms): 101 s on 8 vCPUs (AMD EPYC).", "r²SCAN relaxation and search for lower states, in the DFT code, 3 runs (160 atoms): 133 to 186 s each on 8 vCPUs (AMD EPYC 9755)."]}